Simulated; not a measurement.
{"property": "energy of slip along a plane", "host": "V", "host_structure": "bcc", "slip": "slip by [0 0 1] on (1 1 0)", "series": ["The slip by [0 0 1] on (1 1 0) in bcc crystals", "Slip in bcc V"], "definition": "It's the generalised stacking-fault energy: the excess over the perfect crystal, for each unit of area, as the crystal above a plane slips on that below. Its highest value is the unstable fault energy, and isn't a dislocation's Peierls barrier. On the straight path the atoms and the cell relax only along the normal. Its second half mirrors its first. On the free path they also relax sideways, at right angles to the vector. No atom relaxes along the vector, and the plane keeps its smallest cell, so a lower route may exist.", "method": "r²SCAN, with plane waves and PAW, in a leaning periodic cell of 10 atoms with no vacuum, and one slip plane in its 21 Å. The learned potential PET-MAD mapped 121 shifts, up to 1.0 Å to either side of the straight path. Its lowest route gave the free path's starts. The plane waves faded out smoothly about a cutoff of 390 eV, with Gaussian smearing of 0.2 eV, and energies are taken to zero width. It was relaxed on 18×18×2 (generalised) k-points, and its energy is on 33×33×4 (generalised). The DFT code's search for lower electronic states ran on each final structure, and included magnetic ones. PBEsol, RPBE and LDA repeated the highest points as single points on r²SCAN's structures, at 360, 360 and 360 eV. The structures were scaled by 0.992 for PBEsol, 1.013 for RPBE and 0.981 for LDA, which brings the pure host to that functional's own volume. There is no spin–orbit coupling, and no vibration or temperature. Neighbours are listed out to 3.15 Å, or to 1.22 times the nearest one's distance if that is more.", "known_errors": "The energy of slip hasn't been checked against measurements. Cells half as long again moved six curves' tops by 0.3% on average. A search on a wider grid, with about four times the points, found no lower unbroken path for any of 20 curves drawn at random.", "geometry_r2SCAN": {"vector_in_the_printed_cells_ang": [-1.722, -2.436, 0.0], "its_length_ang": 2.983, "gap_between_the_atomic_planes_ang": 2.109}, "straight_path": {"highest_energy_mJ_per_m2": {"r2SCAN": 1335, "PBEsol": 1397, "RPBE": 1275, "LDA": 1401}, "agreement": "The methods agree on the sign. They span 126, or 9% of their mean size.", "its_share_of_the_vector": 0.5, "steepest_slope_r2SCAN_GPa": 14.9, "curve_r2SCAN": {"share_of_the_vector": [0.1, 0.2, 0.3, 0.4, 0.5], "energy_mJ_per_m2": [125, 435, 872, 1215, 1335], "restoring_stress_GPa": [7.8, 13.91, 14.54, 8.16, 0.0], "expansion_along_the_normal_ang": [0.0, 0.02, 0.08, 0.17, 0.2], "shortest_distance_across_the_plane_ang": ["V–V 2.45", "V–V 2.37", "V–V 2.37", "V–V 2.42", "V–V 2.45"]}, "at_the_highest_point_r2SCAN": {"on_the_coarser_mesh_mJ_per_m2": 1329, "nearest_inequivalent_atoms": [{"element": "V", "height_ang": -5.37, "neighbours_ang": "6 V at 2.583, 2 V at 2.588, 6 V at 2.985", "bader_charge_e": 0.0}, {"element": "V", "height_ang": -3.26, "neighbours_ang": "2 V at 2.524, 6 V at 2.583, 2 V at 2.932, 4 V at 2.983", "bader_charge_e": 0.07}, {"element": "V", "height_ang": -1.22, "neighbours_ang": "1 V at 2.446, 2 V at 2.524, 4 V at 2.583, 2 V at 2.932, 2 V at 2.983", "bader_charge_e": -0.07}], "cell_ang": [[2.583, 0.0, 0.0], [-0.861, 2.436, 0.0], [-0.861, -1.218, 21.298]], "atoms_ang": ["V 0.861 1.218 1.087", "V 0.000 0.000 3.195", "V 0.861 1.218 5.310", "V 0.000 0.000 7.421", "V 0.861 1.218 9.457", "V 0.861 1.218 11.903", "V 0.000 0.000 13.940", "V 0.861 1.218 16.050", "V 0.000 0.000 18.165", "V 0.861 1.218 20.273"]}}, "free_path": "It leapt 2.1 Å sideways between two points, past a ridge that wasn't calculated, so it gives no barrier.", "perfect_crystal_r2SCAN": {"space_group": "Im-3m (229)", "unstrained_cell_to_which_the_indices_refer": {"a_ang": 2.983, "b_ang": 2.983, "c_ang": 2.983, "alpha": 90.0, "beta": 90.0, "gamma": 90.0}, "bulk_modulus_at_fixed_shape_and_sites_GPa": 193, "atoms": [{"element": "V", "neighbours_ang": "8 V at 2.583, 6 V at 2.983", "bader_charge_e": 0.0}]}, "run_times": ["r²SCAN relaxation of the perfect crystal, in the DFT code (1 atoms): 14 s on 8 vCPUs (AMD EPYC).", "a search of paths of slip on the learned potential PET-MAD (6 atoms): 18 s on 16 vCPUs (AMD EPYC).", "r²SCAN single points of the perfect crystal, in the DFT code (10 atoms): 315 s on 8 vCPUs (AMD EPYC).", "r²SCAN relaxations and single points along a slip, in the DFT code, 4 runs (10 atoms): 1,451 to 14,988 s each on 16 vCPUs (AMD EPYC, Intel Xeon, Intel Xeon 6975P-C).", "PBEsol search for the perfect crystal's volume, in the DFT code (1 atoms): 6 s on 8 vCPUs (AMD EPYC).", "PBEsol single points on r²SCAN's structures, in the DFT code (10 atoms): 328 s on 16 vCPUs (Intel Xeon 6975P-C).", "RPBE search for the perfect crystal's volume, in the DFT code (1 atoms): 12 s on 8 vCPUs (Intel Xeon).", "RPBE single points on r²SCAN's structures, in the DFT code (10 atoms): 342 s on 16 vCPUs (Intel Xeon 6975P-C).", "LDA search for the perfect crystal's volume, in the DFT code (1 atoms): 6 s on 8 vCPUs (AMD EPYC).", "LDA single points on r²SCAN's structures, in the DFT code (10 atoms): 335 s on 16 vCPUs (Intel Xeon 6975P-C)."]}